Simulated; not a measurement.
{"series": "Diffusion of Ar along interfaces of Ir (fcc)", "what_changes": "the liner or cap", "about": "These values are gathered from the members' own records, and the series may have further members that aren't given here. A pair of members is compared in the methods that have both. The methods disagree on it if two put it in opposite orders, each by more than any stated margin, and it's otherwise too close to tell if one is within that margin. Signs are counted likewise. A percentage is null where the mean size is within the margin. Agreement between methods doesn't show that they're right.", "quantities": [{"quantity": "activation energy in the easiest direction, in eV", "methods_and_checks": ["r²SCAN forms and saddles in the DFT code, from a learned potential's search, with the other methods as single points on those structures, scaled to their own lattices. They're at 0 K, with one defect in a small periodic cell. Each activation energy counts from the lowest state in its own cell, so an interface that binds the mover can have a higher one than the crystal and still carry more. H, B, C, N and O were made to travel only as interstitials. Guests weren't tried inside the liner or cap. This sort missed its lab check, of activation energies along wires' interfaces. Differences between liners or caps were off by 0.39 eV, or 128% of their measured size. Real liners and caps are often amorphous, and ours are crystals."], "members": [{"member": "coincidence interface of Ir(111) with O-terminated α-quartz SiO2(0001)", "note": "For Ar on a site, at the interface: in its lowest form the two sides have sheared by 0.4 Å, which one defect couldn't do to a wide interface, so its energy depends on the cell's coverage. For Ar in place of Ir, with one Ir vacancy, at the interface: in this narrow cell it can travel through its periodic image, by a closed row of displaced atoms or by leaving a part of itself behind, which is no lone defect's route. Such forms, and the hops whose proposed paths do so, were set aside. For Ar in place of Ir, with one Ir vacancy, at the interface: its highest hop along [-101] moves 5 atoms at once, by 7.4 Å in all, in a cell only 9.8 Å wide, so its barrier may depend on that width. For Ar as an interstitial, or on a site beside an interstitial Ir atom, at the interface: the host can rebuild around it into a structure that is 1.06 eV lower in r²SCAN, at the relaxations' settings. That was set aside, so its forms here are only metastable, and a route through rebuilt ones might have a lower top. For Ar as an interstitial, or on a site beside an interstitial Ir atom, at the interface: it probably lies lower just beyond the searched zone, so it may not stay at the interface.", "r²SCAN": 4.2, "PBEsol": 4.05, "RPBE": 3.96}, {"member": "coincidence interface of Ir(111) with Ti-terminated TiN(111)", "note": "For Ar in place of Ir, with one Ir vacancy, at the interface: the host can rebuild around it into a structure that is 0.41 eV lower in r²SCAN, at the relaxations' settings. That was set aside, so its forms here are only metastable, and a route through rebuilt ones might have a lower top.", "r²SCAN": 3.36, "PBEsol": 3.45, "RPBE": 3.1}], "agreement": {"margin": 0.05, "all methods": {"on_each_member's_sign": {"agree": 2, "disagree": 0}, "on_each_pair's_order": {"agree": 1, "disagree": 0}}, "PBEsol against r²SCAN": {"on_each_member's_sign": {"agree": 2, "disagree": 0}, "on_each_pair's_order": {"agree": 1, "disagree": 0}, "mean_difference": -0.03, "mean_absolute_difference_as_percent_of_the_mean_size": 3.2, "mean_absolute_difference_in_changes_between_members_as_percent_of_their_mean_size": 28.6}, "RPBE against r²SCAN": {"on_each_member's_sign": {"agree": 2, "disagree": 0}, "on_each_pair's_order": {"agree": 1, "disagree": 0}, "mean_difference": -0.25, "mean_absolute_difference_as_percent_of_the_mean_size": 6.6, "mean_absolute_difference_in_changes_between_members_as_percent_of_their_mean_size": 2.4}}}, {"quantity": "segregation energy of the lowest state, in eV (negative where it's bound)", "methods_and_checks": ["r²SCAN forms and saddles in the DFT code, from a learned potential's search, with the other methods as single points on those structures, scaled to their own lattices. They're at 0 K, with one defect in a small periodic cell. Each activation energy counts from the lowest state in its own cell, so an interface that binds the mover can have a higher one than the crystal and still carry more. H, B, C, N and O were made to travel only as interstitials. Guests weren't tried inside the liner or cap. This sort missed its lab check, of activation energies along wires' interfaces. Differences between liners or caps were off by 0.39 eV, or 128% of their measured size. Real liners and caps are often amorphous, and ours are crystals."], "members": [{"member": "coincidence interface of Ir(111) with O-terminated α-quartz SiO2(0001)", "note": "For Ar on a site, at the interface: in its lowest form the two sides have sheared by 0.4 Å, which one defect couldn't do to a wide interface, so its energy depends on the cell's coverage. For Ar in place of Ir, with one Ir vacancy, at the interface: in this narrow cell it can travel through its periodic image, by a closed row of displaced atoms or by leaving a part of itself behind, which is no lone defect's route. Such forms, and the hops whose proposed paths do so, were set aside. For Ar in place of Ir, with one Ir vacancy, at the interface: its highest hop along [-101] moves 5 atoms at once, by 7.4 Å in all, in a cell only 9.8 Å wide, so its barrier may depend on that width. For Ar as an interstitial, or on a site beside an interstitial Ir atom, at the interface: the host can rebuild around it into a structure that is 1.06 eV lower in r²SCAN, at the relaxations' settings. That was set aside, so its forms here are only metastable, and a route through rebuilt ones might have a lower top. For Ar as an interstitial, or on a site beside an interstitial Ir atom, at the interface: it probably lies lower just beyond the searched zone, so it may not stay at the interface.", "r²SCAN": -6.65, "PBEsol": -6.34, "RPBE": -6.42}, {"member": "coincidence interface of Ir(111) with Ti-terminated TiN(111)", "note": "For Ar in place of Ir, with one Ir vacancy, at the interface: the host can rebuild around it into a structure that is 0.41 eV lower in r²SCAN, at the relaxations' settings. That was set aside, so its forms here are only metastable, and a route through rebuilt ones might have a lower top.", "r²SCAN": -1.52, "PBEsol": -1.55, "RPBE": -1.5}], "agreement": {"margin": 0.05, "all methods": {"on_each_member's_sign": {"agree": 2, "disagree": 0}, "on_each_pair's_order": {"agree": 1, "disagree": 0}}, "PBEsol against r²SCAN": {"on_each_member's_sign": {"agree": 2, "disagree": 0}, "on_each_pair's_order": {"agree": 1, "disagree": 0}, "mean_difference": 0.14, "mean_absolute_difference_as_percent_of_the_mean_size": 4.2, "mean_absolute_difference_in_changes_between_members_as_percent_of_their_mean_size": 6.6}, "RPBE against r²SCAN": {"on_each_member's_sign": {"agree": 2, "disagree": 0}, "on_each_pair's_order": {"agree": 1, "disagree": 0}, "mean_difference": 0.125, "mean_absolute_difference_as_percent_of_the_mean_size": 3.1, "mean_absolute_difference_in_changes_between_members_as_percent_of_their_mean_size": 4.1}}}, {"quantity": "activation energy in the easiest direction less the perfect crystal's, in eV", "methods_and_checks": ["r²SCAN forms and saddles in the DFT code, from a learned potential's search, with the other methods as single points on those structures, scaled to their own lattices. They're at 0 K, with one defect in a small periodic cell. Each activation energy counts from the lowest state in its own cell, so an interface that binds the mover can have a higher one than the crystal and still carry more. H, B, C, N and O were made to travel only as interstitials. Guests weren't tried inside the liner or cap. This sort missed its lab check, of activation energies along wires' interfaces. Differences between liners or caps were off by 0.39 eV, or 128% of their measured size. Real liners and caps are often amorphous, and ours are crystals."], "members": [{"member": "coincidence interface of Ir(111) with O-terminated α-quartz SiO2(0001)", "note": "For Ar on a site, at the interface: in its lowest form the two sides have sheared by 0.4 Å, which one defect couldn't do to a wide interface, so its energy depends on the cell's coverage. For Ar in place of Ir, with one Ir vacancy, at the interface: in this narrow cell it can travel through its periodic image, by a closed row of displaced atoms or by leaving a part of itself behind, which is no lone defect's route. Such forms, and the hops whose proposed paths do so, were set aside. For Ar in place of Ir, with one Ir vacancy, at the interface: its highest hop along [-101] moves 5 atoms at once, by 7.4 Å in all, in a cell only 9.8 Å wide, so its barrier may depend on that width. For Ar as an interstitial, or on a site beside an interstitial Ir atom, at the interface: the host can rebuild around it into a structure that is 1.06 eV lower in r²SCAN, at the relaxations' settings. That was set aside, so its forms here are only metastable, and a route through rebuilt ones might have a lower top. For Ar as an interstitial, or on a site beside an interstitial Ir atom, at the interface: it probably lies lower just beyond the searched zone, so it may not stay at the interface.", "r²SCAN": 1.03, "PBEsol": 0.58, "RPBE": 1.01}, {"member": "coincidence interface of Ir(111) with Ti-terminated TiN(111)", "note": "For Ar in place of Ir, with one Ir vacancy, at the interface: the host can rebuild around it into a structure that is 0.41 eV lower in r²SCAN, at the relaxations' settings. That was set aside, so its forms here are only metastable, and a route through rebuilt ones might have a lower top.", "r²SCAN": 0.2, "PBEsol": -0.01, "RPBE": 0.15}], "agreement": {"margin": 0.05, "all methods": {"on_each_member's_sign": {"agree": 1, "disagree": 0, "too_close_to_tell": 1}, "on_each_pair's_order": {"agree": 1, "disagree": 0}}, "PBEsol against r²SCAN": {"on_each_member's_sign": {"agree": 1, "disagree": 0, "too_close_to_tell": 1}, "on_each_pair's_order": {"agree": 1, "disagree": 0}, "mean_difference": -0.33, "mean_absolute_difference_as_percent_of_the_mean_size": 53.7, "mean_absolute_difference_in_changes_between_members_as_percent_of_their_mean_size": 28.9}, "RPBE against r²SCAN": {"on_each_member's_sign": {"agree": 2, "disagree": 0}, "on_each_pair's_order": {"agree": 1, "disagree": 0}, "mean_difference": -0.035, "mean_absolute_difference_as_percent_of_the_mean_size": 5.7, "mean_absolute_difference_in_changes_between_members_as_percent_of_their_mean_size": 3.6}}}, {"quantity": "activation energy of that mover's dilute flux in the easiest direction less the perfect crystal's, in eV (with the segregation energy counted)", "methods_and_checks": ["r²SCAN forms and saddles in the DFT code, from a learned potential's search, with the other methods as single points on those structures, scaled to their own lattices. They're at 0 K, with one defect in a small periodic cell. Each activation energy counts from the lowest state in its own cell, so an interface that binds the mover can have a higher one than the crystal and still carry more. H, B, C, N and O were made to travel only as interstitials. Guests weren't tried inside the liner or cap. This sort missed its lab check, of activation energies along wires' interfaces. Differences between liners or caps were off by 0.39 eV, or 128% of their measured size. Real liners and caps are often amorphous, and ours are crystals."], "members": [{"member": "coincidence interface of Ir(111) with O-terminated α-quartz SiO2(0001)", "note": "For Ar on a site, at the interface: in its lowest form the two sides have sheared by 0.4 Å, which one defect couldn't do to a wide interface, so its energy depends on the cell's coverage. For Ar in place of Ir, with one Ir vacancy, at the interface: in this narrow cell it can travel through its periodic image, by a closed row of displaced atoms or by leaving a part of itself behind, which is no lone defect's route. Such forms, and the hops whose proposed paths do so, were set aside. For Ar in place of Ir, with one Ir vacancy, at the interface: its highest hop along [-101] moves 5 atoms at once, by 7.4 Å in all, in a cell only 9.8 Å wide, so its barrier may depend on that width. For Ar as an interstitial, or on a site beside an interstitial Ir atom, at the interface: the host can rebuild around it into a structure that is 1.06 eV lower in r²SCAN, at the relaxations' settings. That was set aside, so its forms here are only metastable, and a route through rebuilt ones might have a lower top. For Ar as an interstitial, or on a site beside an interstitial Ir atom, at the interface: it probably lies lower just beyond the searched zone, so it may not stay at the interface.", "r²SCAN": -5.62, "PBEsol": -5.76, "RPBE": -5.41}, {"member": "coincidence interface of Ir(111) with Ti-terminated TiN(111)", "note": "For Ar in place of Ir, with one Ir vacancy, at the interface: the host can rebuild around it into a structure that is 0.41 eV lower in r²SCAN, at the relaxations' settings. That was set aside, so its forms here are only metastable, and a route through rebuilt ones might have a lower top.", "r²SCAN": -1.32, "PBEsol": -1.56, "RPBE": -1.34}], "agreement": {"margin": 0.05, "all methods": {"on_each_member's_sign": {"agree": 2, "disagree": 0}, "on_each_pair's_order": {"agree": 1, "disagree": 0}}, "PBEsol against r²SCAN": {"on_each_member's_sign": {"agree": 2, "disagree": 0}, "on_each_pair's_order": {"agree": 1, "disagree": 0}, "mean_difference": -0.19, "mean_absolute_difference_as_percent_of_the_mean_size": 5.5, "mean_absolute_difference_in_changes_between_members_as_percent_of_their_mean_size": 2.3}, "RPBE against r²SCAN": {"on_each_member's_sign": {"agree": 2, "disagree": 0}, "on_each_pair's_order": {"agree": 1, "disagree": 0}, "mean_difference": 0.095, "mean_absolute_difference_as_percent_of_the_mean_size": 3.3, "mean_absolute_difference_in_changes_between_members_as_percent_of_their_mean_size": 5.3}}}]}